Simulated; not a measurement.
{"title": "Diffusion of Sn through IrSi, as an interstitial", "series": ["Guests in IrSi, between the sites", "Sn in silicides, between the sites"], "method": "Plane-wave PAW DFT in our DFT code, in a neutral periodic cell of the ideal crystal, of fixed size, at 0 K, with no zero-point energy or spin–orbit coupling. The learned potential PET-OMat-S 1.0 proposed starting structures, and gives none of the values. r²SCAN relaxed them with quicker settings: a 2×2×2 k-mesh, a smearing of 0.2 eV, coarser grids, larger cores for a host's late metals, and plane waves that fade out around 390 eV. r²SCAN's energies are single points at those structures, on a 6×6×5 mesh (interpolated from a coarser one) with that cutoff at 570 eV and a search for lower electronic and magnetic states, and are extrapolated from a smearing of 0.1 eV to none. PBEsol, RPBE and optB86b-vdW gave single points on the coarse mesh, with spin only where r²SCAN has moments and with those structures stretched to each one's own lattice, and take r²SCAN's correction for the mesh.", "search": "Since a low form had been set aside, a wider search let a displaced atom go about 5.8 Å from the guest, in place of 4.7. That one is kept. In it the potential found 32 forms and tried 117 paths between them. Over all the searches, r²SCAN made 74 relaxations, screened the saddles that could matter by single points, and made 44 climbing-image elastic bands, from bent starts. No saddle's vibrations were calculated. The search lets the guest push out a host atom that stays near, but adds no other defect to the ideal crystal. This is diffusion through the perfect lattice, while in a real film grain boundaries are often much faster.", "definitions": "The migration barrier is the highest saddle of the lowest path found on which the guest can travel without end, over the defect's lowest form. The highest saddle over the guest's own element is the solution energy plus the barrier. The guest comes from white (β) Sn. A relaxation volume is by how much the defect would swell the crystal at a fixed shape (which the bulk modulus also assumes), and directions are on the conventional cell's three axes.", "known_errors": "Interstitials' barriers in compounds haven't been checked against measurements. In tests, a final mesh 1.6 times as dense moved 9 barriers by 0.01 eV on average (0.4% of their size, and 0.03 eV at most), and 21 vacancies' formation energies by 0.03 eV on average (1.4% of their size, and 0.13 eV at most). Cells of twice the size moved 14 barriers by 0.09 eV on average (3.0% of their size, and 0.39 eV at most), and 12 vacancies' formation energies by 0.07 eV on average (2.3% of their size, and 0.29 eV at most). VASP in our DFT code's place moved 7 barriers by 0.01 eV on average (0.3% of their size, and 0.02 eV at most), and 4 vacancies' formation energies by 0.01 eV on average (0.3% of their size, and 0.02 eV at most). The search can miss a lower path or form. Of 53 routes that a test searched again, twice as hard and with other potentials, 4 ended with a saddle or a resting form over 0.1 eV lower, and 2 with one that much higher, by up to 23% of the barrier. ", "host": {"name": "IrSi", "structure": "MnP type", "space_group": "Pnma (62)", "r²SCAN lattice constants, Å": [5.54, 3.259, 6.265], "r²SCAN bulk modulus, GPa": 242, "supercell": "96 sites, at least 11.61 Å from their images", "formation energy, eV per atom": {"r²SCAN": -0.73, "PBEsol": -0.73, "RPBE": -0.66, "optB86b-vdW": -0.65}, "r²SCAN mean Bader charges, e": {"Ir": -1.32, "Si": 1.32}, "r²SCAN chemical potentials, in eV from the pure elements'": {"Ir-rich": {"Ir": 0.0, "Si": -1.46}, "Si-rich": {"Ir": -1.46, "Si": 0.0}}}, "values": {"migration barrier, eV": {"r²SCAN": 2.44, "PBEsol": 2.18, "RPBE": 2.12, "optB86b-vdW": 2.25}, "solution energy, eV": {"r²SCAN": 2.74, "PBEsol": 2.99, "RPBE": 2.74, "optB86b-vdW": 2.76}, "highest saddle over the guest's own element, eV": {"r²SCAN": 5.18, "PBEsol": 5.18, "RPBE": 4.86, "optB86b-vdW": 5.02}, "directions": "That barrier is for travel along [0 1 0] or any equivalent.", "migration barrier in all three dimensions, eV": {"r²SCAN": 2.68, "PBEsol": 2.58, "RPBE": 2.34, "optB86b-vdW": 2.38}, "agreement": "r²SCAN, PBEsol, RPBE and optB86b-vdW put the migration barrier from 2.12 to 2.44 eV, a spread of 13% of r²SCAN's value."}, "rates": {"about": "Each is log₁₀ of a rate in s⁻¹, as ν exp(−E/kT) with that functional's energy. ν is 3.1 THz, the frequency in a sine-shaped well of the limiting hop's r²SCAN height, length and mass. That leaves out the entropy and the number of equivalent hops, which can add two or more decades, and an error of 0.1 eV is 0.75 decades at 400 °C.", "one interstitial's passages over the highest saddle": {"100 °C": {"r²SCAN": -20.5, "PBEsol": -17.0, "RPBE": -16.1, "optB86b-vdW": -18.0}, "400 °C": {"r²SCAN": -5.8, "PBEsol": -3.9, "RPBE": -3.4, "optB86b-vdW": -4.4}, "800 °C": {"r²SCAN": 1.0, "PBEsol": 2.2, "RPBE": 2.6, "optB86b-vdW": 1.9}}}, "the lowest form, in r²SCAN": {"form": "The guest is on a site of Si, 0.19 Å from its centre. An atom of Si (5.3 Å from the guest) lies off the sites, 2.3 Å from an atom of Si.", "guest's nearest atoms' distances, Å": {"Ir": [2.62, 2.62, 2.63, 2.65, 2.65, 2.68], "Si": [2.83, 2.83, 3.15, 3.32, 3.32, 3.33]}, "guest's Bader charge, e": 0.96, "guest's Bader volume, Å³": 14.4, "guest's moment, μB": 0.0, "relaxation volume, Å³": 23.8, "atoms around the guest (x y z from it, Å)": "Ir -1.09 1.94 -1.40; Ir -1.09 -1.94 -1.39; Ir 1.74 0.00 1.96; Ir 1.76 -1.85 -0.72; Ir 1.76 1.85 -0.72; Ir -1.11 0.00 2.45; Si -2.09 1.66 0.96; Si -2.09 -1.66 0.96; Si -2.46 0.00 -1.96; Si -0.01 3.31 0.22; Si -0.01 -3.32 0.22; Si 2.63 0.00 -2.04"}, "the highest saddle, in r²SCAN": {"on a hop in which": "the guest moves 2.29 Å, an atom of Si moves 2.02 Å and an atom of Si moves 2.02 Å", "guest's nearest atoms' distances, Å": {"Ir": [2.49, 2.51, 2.78, 3.01, 3.17], "Si": [2.61, 2.62, 2.67, 3.04, 3.11]}, "guest's Bader charge, e": 0.88, "guest's Bader volume, Å³": 15.5, "guest's moment, μB": 0.0, "relaxation volume, Å³": 24.9, "atoms around the guest (x y z from it, Å)": "Ir 0.21 1.55 -1.93; Ir 0.07 -0.88 2.35; Si 1.54 -0.46 -2.06; Si -0.98 -2.35 0.64; Si -1.12 1.13 2.14; Ir 0.06 -2.27 -1.61; Ir -2.57 1.12 -1.11; Si 1.11 2.83 -0.12; Si -1.69 -0.52 -2.56; Ir -2.66 -0.65 1.60; Ir 2.84 -0.60 1.54; Ir 2.90 1.30 -1.17"}, "path": {"about": "Energies here are r²SCAN's with the quicker settings, over form A, which is the lowest with the final ones. These hops can be repeated without end, and each round advances the guest by 1.63 Å along [0 1 0] on average.", "forms": {"A": {"energy, eV": 0.0, "form": "The guest is on a site of Si, 0.19 Å from its centre. An atom of Si (5.3 Å from the guest) lies off the sites, 2.3 Å from an atom of Si."}, "B": {"energy, eV": 0.75, "form": "The guest is on a site of Si, 0.24 Å from its centre. An atom of Si (2.5 Å from the guest) lies off the sites, 2.3 Å from an atom of Si."}}, "hops": [{"from": "B", "to": "B", "in which": "the guest moves 2.29 Å, an atom of Si moves 2.02 Å and an atom of Si moves 2.02 Å", "top, eV": 2.44}]}, "run_times": ["r²SCAN relaxation of the perfect supercell, in our DFT code (96 atoms): 40 s on 16 vCPUs (AMD EPYC).", "r²SCAN single points at the full cutoff, on the fine mesh with a search for lower electronic states, and on the coarse mesh, in our DFT code, 6 runs (96 to 97 atoms): 28 to 41 s each on one H100.", "single points in PBEsol, RPBE, optB86b-vdW, in our DFT code, 2 runs (96 to 97 atoms): 12 to 25 s each on one H100.", "relaxations of a reference crystal or molecule in each functional, in our DFT code, 8 runs (1 to 8 atoms): 8 to 105 s each on 8 vCPUs (AMD EPYC).", "a search for forms and paths with the learned potential PET-OMat-S 1.0, which only proposes structures, 2 runs (97 atoms): 1,925 to 2,686 s each on 8 vCPUs (AMD EPYC).", "a stretch of the search for the lowest path, which is many r²SCAN relaxations and elastic bands, in our DFT code, 2 runs (97 atoms): 445 to 505 s each on one H100."]}